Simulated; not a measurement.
{"formula": "Rb6MnTe4", "space_group": "P6_3mc", "property": "orbital make-up of the electronic states", "method": {"name": "r²SCAN+rVV10, with Löwdin's projections of the states", "program": "our DFT code", "known_error": "In our tests on 61 crystals, our DFT code and VASP agreed within 0.05 eV on a centre and 1 point on a share nine times in ten, but another choice of orbitals often changes a share by 10 to 60% of itself, and typically moves a centre by 0.1 eV, or by 0.3 for an early metal's d and 0.7 for a metal's p."}, "notes": ["Our DFT code projects the states on free atoms' orbitals, made orthogonal by Löwdin's method, and our own script averages over energy, so counts and shares are approximate.", "A shell's centre is the mean energy of the middle 80% of its filled states, over all its element's atoms, and its marks are the means around their 10% and 90% points. Its count includes its share of the bonds, so a formally empty shell has one too.", "Energies are from the valence-band top, and states are counted down to −12 eV, or −17 for Rb 4p, Te 5s and Te 5p. A shell may have gaps between its marks, so its centre is a mean and needn't be a level. Weight in a distant band can pull a mark far out, and the centre too.", "The shares of the highest filled and the lowest empty state are means over any states that are degenerate with them. Those within 0.3 eV can differ, since a flatter band nearby can outweigh that state.", "These states are calculated without spin–orbit coupling, which would split Rb 4p and Te 5p.", "The remaining notes are on the crystal's structure and ground state.", "Without a U, the gap in r²SCAN+rVV10 of a compound with moments on an open d shell can be several times too narrow.", "r²SCAN+rVV10 can choose the wrong magnetic order, or give one to a crystal that really has none."], "caution": "Some of these results are doubtful; see the notes after them.", "structure": {"cell": {"a": 11.306, "c": 8.576}, "sites": [["Rb", "6c", 0.1478, 0.8522, 0], ["Rb", "6c", 0.4762, 0.5238, 0.3104], ["Mn", "2b", "1/3", "2/3", 0.6935], ["Te", "2b", "1/3", "2/3", 0.0185], ["Te", "6c", 0.1975, 0.8025, 0.5946]], "relaxed_in": "r²SCAN+rVV10", "starting_structure": "a guess, made by putting other elements into another crystal's structure, and relaxing or resizing it with learned potentials"}, "values": {"filled_shells": {"Rb 4p": {"electrons_per_atom": 6.0, "centre_eV": -11.29, "lower_mark_eV": -11.5, "upper_mark_eV": -11.1}, "Mn 3d": {"electrons_per_atom": 5.4, "centre_eV": -2.59, "lower_mark_eV": -2.9, "upper_mark_eV": -0.7}, "Te 5s": {"electrons_per_atom": 1.8, "centre_eV": -9.41, "lower_mark_eV": -10.2, "upper_mark_eV": -9.3}, "Te 5p": {"electrons_per_atom": 5.3, "centre_eV": -0.97, "lower_mark_eV": -2.2, "upper_mark_eV": -0.3}}, "shares_within_0.3_eV_of_the_valence_band_top_percent": {"Te 5p": 80, "Mn 3d": 13, "Te 5s": 1, "the rest": 7}, "shares_within_0.3_eV_of_the_conduction_band_bottom_percent": {"Te 5s": 11, "Te 5p": 6, "Mn 3d": 3, "the rest": 80}, "shares_of_the_highest_filled_state_percent": {"Te 5p": 84, "Mn 3d": 11, "the rest": 4}, "shares_of_the_lowest_empty_state_percent": {"Te 5s": 15, "Te 5p": 2, "the rest": 84}}, "ground_state": {"method": "r²SCAN+rVV10", "program": "our DFT code", "energy_above_hull_meV_per_atom": 0, "magnetic_order": "antiferromagnetic"}, "notes_on_the_results": {"notes": ["The highest energy at which Rb 4p holds most of the states is −10.99 eV, and the next band begins 1.15 eV above that.", "The rest of the states lies in shells that aren't named, such as most elements' outer s, or in no orbital, as between the atoms. At the conduction-band bottom it is so large that the named shells are a poor description. Most metals' empty p shells aren't projected on, so their neighbours' counts and shares take in part of that weight.", "The remaining notes are on the crystal's structure and ground state.", "The spins lie 7.8 Å or more apart and hardly couple, so they would be paramagnetic at all but the lowest temperatures."]}, "run_times": {"this_property": ["Our DFT code, r²SCAN+rVV10 single point with density of states (22 atoms, 3×3×3 k-mesh, 252-point k-mesh for the density of states, spin-polarised): 5.3 min on 16 vCPUs (Intel Xeon)."]}}